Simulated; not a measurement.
{"material": "amorphous Si₄₂Sr₃₄Al₂₄ oxide", "family": "silicate, aluminate and oxynitride glasses", "design": {"Al": 24, "Mg": 0, "Sr": 34, "La": 0, "Y": 0, "Sc": 0, "Ta": 0, "Ti": 0, "nitrogen": 0}, "nominal_atomic_percent": {"Si": 16.54, "Sr": 13.39, "Al": 9.45, "O": 60.63}, "method": "One small cell of this glass, which a learned potential quenched from the melt. r²SCAN in the DFT code relaxed the atoms without spin, in a cell whose volume the potential had set, and HSE06 was run on the result. A gap lies between a cell's highest filled and lowest empty levels at Γ, so tail and defect states count. The formation energy is from the elements' crystals and O₂ and N₂ molecules, with no correction. The quench is many orders of magnitude faster than any real melt's, and the glass has no hydrogen or pores, so a deposited film may be denser or lighter. This composition may crystallise or unmix when it is really melted.", "check_against_measurements": "None of these values has been checked against measurements.", "atoms_in_the_cell": {"Al": 8, "O": 49, "Si": 13, "Sr": 11}, "shows_crystalline_order": false, "formation_energy_ev_per_atom": -3.128, "r2scan_gap_ev": 4.162, "hse06_gap_ev": 5.183, "relaxation": {"converged": true, "steps": 7, "energy_change_ev": -0.132, "largest_force_left_ev_per_angstrom": 0.028}, "structure_from_the_learned_potential": {"cubic_cell_side_angstrom": 10.589, "positions_angstrom": {"Al": [[2.275, 1.302, 8.663], [3.44, 5.905, 5.988], [10.403, 9.746, 8.343], [5.184, 1.539, 2.298], [10.449, 6.825, 3.338], [3.016, 9.645, 9.694], [1.224, 3.013, 0.121], [6.7, 9.77, 3.289]], "O": [[5.161, 10.575, 3.095], [9.64, 6.236, 8.194], [6.056, 6.579, 9.34], [1.728, 2.088, 7.201], [0.38, 2.639, 3.557], [3.824, 6.136, 4.333], [7.264, 10.294, 4.818], [5.944, 8.636, 7.748], [2.837, 4.182, 6.01], [1.089, 1.447, 0.898], [2.44, 1.805, 4.763], [8.577, 9.336, 7.772], [2.491, 2.815, 9.577], [6.072, 1.331, 0.763], [1.918, 6.652, 6.521], [4.603, 6.378, 7.225], [7.726, 10.038, 1.804], [6.608, 0.537, 7.658], [8.452, 3.27, 3.549], [8.643, 1.256, 0.112], [1.538, 0.214, 3.003], [10.3, 5.111, 3.526], [6.312, 7.99, 3.165], [7.581, 6.915, 5.395], [10.164, 8.536, 9.699], [6.997, 5.381, 3.198], [8.791, 7.409, 3.116], [9.022, 6.401, 0.192], [0.756, 7.136, 1.86], [3.806, 8.166, 9.226], [1.188, 4.442, 1.17], [9.804, 0.93, 8.368], [4.325, 2.03, 6.632], [1.002, 6.312, 9.965], [1.428, 10.33, 9.099], [3.492, 1.85, 1.931], [7.944, 2.906, 8.637], [5.769, 3.026, 3.082], [7.049, 9.799, 9.931], [2.783, 9.936, 0.901], [3.809, 0.436, 8.943], [10.408, 0.53, 5.032], [2.865, 8.924, 5.435], [3.114, 6.187, 1.354], [0.54, 8.924, 6.933], [10.248, 3.155, 9.878], [6.808, 3.786, 5.513], [9.875, 3.727, 5.842], [0.605, 7.803, 4.564]], "Si": [[6.91, 3.859, 3.933], [7.328, 0.359, 0.501], [7.367, 6.884, 3.828], [2.898, 2.553, 6.167], [5.012, 7.399, 8.434], [2.347, 0.746, 1.649], [0.978, 1.232, 4.218], [10.036, 6.891, 9.601], [7.097, 9.725, 8.24], [9.927, 3.713, 4.257], [9.144, 2.069, 9.301], [1.593, 6.051, 0.9], [1.545, 8.133, 5.922]], "Sr": [[9.146, 8.939, 5.46], [7.001, 7.518, 0.669], [9.141, 4.3, 1.27], [7.43, 5.454, 7.326], [3.444, 8.113, 3.07], [10.424, 9.695, 1.228], [3.252, 4.261, 3.041], [8.329, 1.667, 6.192], [4.874, 10.363, 5.962], [0.786, 4.598, 7.629], [5.389, 2.26, 8.824]]}}, "structure_relaxed_by_dft": {"cubic_cell_side_angstrom": 10.589, "positions_angstrom": {"Al": [[2.223, 1.316, 8.648], [3.434, 5.904, 5.988], [10.383, 9.738, 8.356], [5.212, 1.542, 2.294], [10.458, 6.827, 3.372], [3.023, 9.666, 9.662], [1.208, 3.026, 0.115], [6.704, 9.749, 3.3]], "O": [[5.183, 10.579, 3.089], [9.636, 6.238, 8.213], [6.059, 6.593, 9.329], [1.732, 2.059, 7.152], [0.427, 2.665, 3.57], [3.773, 6.125, 4.322], [7.309, 10.278, 4.802], [5.94, 8.646, 7.721], [2.826, 4.178, 5.986], [1.127, 1.45, 0.884], [2.486, 1.808, 4.744], [8.57, 9.339, 7.793], [2.416, 2.865, 9.513], [6.105, 1.351, 0.753], [1.921, 6.649, 6.559], [4.606, 6.389, 7.211], [7.699, 9.994, 1.781], [6.611, 0.551, 7.63], [8.471, 3.242, 3.563], [8.666, 1.17, 0.109], [1.59, 0.221, 2.996], [10.289, 5.115, 3.55], [6.311, 7.973, 3.156], [7.566, 6.919, 5.39], [10.119, 8.533, 9.734], [7.041, 5.377, 3.196], [8.806, 7.433, 3.142], [9.006, 6.384, 0.208], [0.762, 7.125, 1.889], [3.816, 8.184, 9.211], [1.162, 4.447, 1.179], [9.807, 0.946, 8.357], [4.357, 2.073, 6.596], [0.994, 6.323, 9.989], [1.4, 10.329, 9.12], [3.526, 1.862, 1.894], [7.912, 2.882, 8.685], [5.813, 3.021, 3.082], [6.986, 9.803, 9.911], [2.803, 9.944, 0.877], [3.772, 0.48, 8.925], [10.439, 0.529, 4.998], [2.883, 8.908, 5.472], [3.11, 6.173, 1.36], [0.545, 8.92, 6.957], [10.198, 3.142, 9.931], [6.817, 3.814, 5.513], [9.871, 3.71, 5.848], [0.63, 7.798, 4.59]], "Si": [[6.936, 3.859, 3.944], [7.318, 0.328, 0.49], [7.38, 6.887, 3.827], [2.913, 2.557, 6.158], [5.014, 7.408, 8.413], [2.383, 0.747, 1.634], [1.019, 1.238, 4.214], [10.024, 6.883, 9.624], [7.072, 9.734, 8.219], [9.943, 3.706, 4.27], [9.128, 2.047, 9.317], [1.592, 6.053, 0.913], [1.561, 8.129, 5.96]], "Sr": [[9.143, 8.9, 5.492], [6.993, 7.546, 0.639], [9.121, 4.312, 1.291], [7.453, 5.47, 7.305], [3.413, 8.08, 3.104], [10.427, 9.715, 1.218], [3.152, 4.239, 3.105], [8.334, 1.653, 6.176], [4.841, 10.371, 5.96], [0.802, 4.617, 7.613], [5.374, 2.261, 8.791]]}}, "run_times": ["a learned potential's quench at 7 K/ps in LAMMPS, 4 melts to a run, 4 runs (399 to 401 atoms): 3,150 to 3,203 s each on 4 vCPUs (AMD EPYC).", "a learned potential's quench of 6 small cells in LAMMPS (81 atoms): 183 s on 4 vCPUs (AMD EPYC).", "r²SCAN relaxation, 6 runs (79 to 84 atoms): 23 to 54 s each on 16 vCPUs (AMD EPYC).", "r²SCAN single point, 6 runs (79 to 84 atoms): 7 to 20 s each on 16 vCPUs (AMD EPYC, Intel Xeon).", "HSE06 single point, 6 runs (79 to 84 atoms): 14 to 28 s each on 16 vCPUs (AMD EPYC, Intel Xeon)."]}